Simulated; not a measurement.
{"title": "Diffusion of V through θ-TaN, as an interstitial", "series": ["Guests in θ-TaN, between the sites", "V in conducting nitrides, between the sites"], "method": "Plane-wave PAW DFT in our DFT code, in a neutral periodic cell of the ideal crystal, of fixed size, at 0 K, with no zero-point energy or spin–orbit coupling. The learned potential PET-OMat-S 1.0 proposed starting structures, and gives none of the values. r²SCAN relaxed them with quicker settings: a 2×2×2 k-mesh, a smearing of 0.2 eV, coarser grids, larger cores for a host's late metals, and plane waves that fade out around 390 eV. r²SCAN's energies are single points at those structures, on a 6×6×6 mesh (interpolated from a coarser one) with that cutoff at 510 eV and a search for lower electronic and magnetic states, and are extrapolated from a smearing of 0.1 eV to none. PBEsol, RPBE and optB86b-vdW gave single points on the coarse mesh, with spin only where r²SCAN has moments and with those structures stretched to each one's own lattice, and take r²SCAN's correction for the mesh. Tantalum has 13 valence electrons.", "search": "The potential found 13 forms and tried 104 paths between them. r²SCAN then made 19 relaxations, screened the saddles that could matter by single points, and made 20 climbing-image elastic bands, from bent starts. No saddle's vibrations were calculated. Forms in which a whole row of Ta has shifted were set aside, with their lower paths, as only a periodic cell has them. The search lets the guest push out a host atom that stays near, but adds no other defect to the ideal crystal. This is diffusion through the perfect lattice, while in a real film grain boundaries are often much faster.", "definitions": "The migration barrier is the highest saddle of the lowest path found on which the guest can travel without end, over the defect's lowest form. The highest saddle over the guest's own element is the solution energy plus the barrier. The guest comes from body-centred cubic V. A relaxation volume is by how much the defect would swell the crystal at a fixed shape (which the bulk modulus also assumes), and directions are on the conventional cell's three axes.", "known_errors": "Interstitials' barriers in compounds haven't been checked against measurements. In tests, a final mesh 1.6 times as dense moved 9 barriers by 0.01 eV on average (0.4% of their size, and 0.03 eV at most), and 21 vacancies' formation energies by 0.03 eV on average (1.4% of their size, and 0.13 eV at most). Cells of twice the size moved 14 barriers by 0.09 eV on average (3.0% of their size, and 0.39 eV at most), and 12 vacancies' formation energies by 0.07 eV on average (2.3% of their size, and 0.29 eV at most). VASP in our DFT code's place moved 7 barriers by 0.01 eV on average (0.3% of their size, and 0.02 eV at most), and 4 vacancies' formation energies by 0.01 eV on average (0.3% of their size, and 0.02 eV at most). The search can miss a lower path or form. Of 53 routes that a test searched again, twice as hard and with other potentials, 4 ended with a saddle or a resting form over 0.1 eV lower, and 2 with one that much higher, by up to 23% of the barrier. ", "host": {"name": "θ-TaN", "structure": "WC type", "space_group": "P-6m2 (187)", "r²SCAN lattice constants, Å": [2.936, 2.936, 2.885], "r²SCAN bulk modulus, GPa": 357, "supercell": "128 sites, at least 11.54 Å from their images", "formation energy, eV per atom": {"r²SCAN": -1.33, "PBEsol": -1.33, "RPBE": -0.94, "optB86b-vdW": -1.33}, "r²SCAN mean Bader charges, e": {"Ta": 1.66, "N": -1.66}, "r²SCAN chemical potentials, in eV from the pure elements'": {"Ta-rich": {"Ta": 0.0, "N": -2.65}, "N-rich": {"Ta": -2.65, "N": 0.0}}}, "values": {"migration barrier, eV": {"r²SCAN": 2.92, "PBEsol": 2.81, "RPBE": 2.66, "optB86b-vdW": 2.79}, "solution energy, eV": {"r²SCAN": 9.63, "PBEsol": 9.43, "RPBE": 9.15, "optB86b-vdW": 9.28}, "highest saddle over the guest's own element, eV": {"r²SCAN": 12.54, "PBEsol": 12.24, "RPBE": 11.81, "optB86b-vdW": 12.07}, "directions": "That barrier is for travel within the (0 0 1) plane or any equivalent.", "migration barrier in all three dimensions, eV": {"r²SCAN": 3.2, "PBEsol": 3.23, "RPBE": 3.16, "optB86b-vdW": 3.2}, "agreement": "r²SCAN, PBEsol, RPBE and optB86b-vdW put the migration barrier from 2.66 to 2.92 eV, a spread of 9% of r²SCAN's value."}, "rates": {"about": "Each is log₁₀ of a rate in s⁻¹, as ν exp(−E/kT) with that functional's energy. ν is 5.8 THz, the frequency in a sine-shaped well of the limiting hop's r²SCAN height, length and mass. That leaves out the entropy and the number of equivalent hops, which can add two or more decades, and an error of 0.1 eV is 0.75 decades at 400 °C.", "one interstitial's passages over the highest saddle": {"100 °C": {"r²SCAN": -26.6, "PBEsol": -25.2, "RPBE": -23.1, "optB86b-vdW": -24.9}, "400 °C": {"r²SCAN": -9.1, "PBEsol": -8.3, "RPBE": -7.1, "optB86b-vdW": -8.1}, "800 °C": {"r²SCAN": -0.9, "PBEsol": -0.4, "RPBE": 0.3, "optB86b-vdW": -0.3}}}, "the lowest form, in r²SCAN": {"form": "The guest lies off the sites, 1.28 Å from the nearest.", "guest's nearest atoms' distances, Å": {"N": [1.7, 2.04, 2.05]}, "guest's Bader charge, e": 0.36, "guest's Bader volume, Å³": 8.6, "guest's moment, μB": 0.0, "relaxation volume, Å³": 18.6, "atoms around the guest (x y z from it, Å)": "N -1.62 0.51 0.00; N 1.94 0.64 0.00; N 0.41 -2.01 0.00; Ta 0.49 1.61 1.55; Ta 0.49 1.61 -1.55; Ta -1.18 -1.22 1.54; Ta -1.18 -1.22 -1.54; Ta 1.88 -1.10 1.47; Ta 1.88 -1.10 -1.47; N -1.13 0.63 2.92; N -1.13 0.63 -2.92; N 0.40 3.20 0.00; N -2.61 -1.98 0.00; Ta -2.63 1.47 1.47; Ta -2.63 1.47 -1.47"}, "the highest saddle, in r²SCAN": {"on a hop in which": "the guest moves 1.55 Å and an atom of Ta moves 1.28 Å", "guest's nearest atoms' distances, Å": {"N": [1.7, 2.07], "Ta": [2.15, 2.15]}, "guest's Bader charge, e": 0.75, "guest's Bader volume, Å³": 8.7, "guest's moment, μB": 0.0, "relaxation volume, Å³": 20.5, "atoms around the guest (x y z from it, Å)": "N 1.63 -0.47 0.00; N -2.07 -0.10 0.00; Ta -0.78 0.88 -1.80; Ta -0.78 0.88 1.81; N -0.55 2.33 0.00; Ta 1.01 -1.89 -1.50; Ta 1.01 -1.89 1.50; N -0.47 -2.64 0.00; Ta 2.46 0.69 -1.48; Ta 2.46 0.69 1.48; Ta -1.99 -1.82 -1.44; Ta -1.99 -1.82 1.44; N 0.96 -0.13 -2.97; N 0.96 -0.13 2.97; N 2.42 2.39 0.00"}, "path": {"about": "Energies here are r²SCAN's with the quicker settings, over form A, which is the lowest with the final ones. These hops can be repeated without end, and each round advances the guest by 2.94 Å along [1 1 0] on average.", "forms": {"A": {"energy, eV": 0.0, "form": "The guest lies off the sites, 1.28 Å from the nearest."}, "B": {"energy, eV": 1.58, "form": "The guest lies off the sites, 0.94 Å from the nearest. Empty or shared sites: Ta (0.9 Å from the guest), Ta (3.8 Å from the guest). An atom of Ta (2.3 Å from the guest) lies off the sites, 1.99 Å from an atom of N. An atom of Ta (4.7 Å from the guest) lies off the sites, 1.94 Å from an atom of N."}, "C": {"energy, eV": 0.02, "form": "The guest lies off the sites, 1.29 Å from the nearest."}}, "hops": [{"from": "A", "to": "B", "in which": "the guest moves 1.55 Å and an atom of Ta moves 1.28 Å", "top, eV": 2.92}, {"from": "B", "to": "A", "in which": "the guest moves 1.55 Å and an atom of Ta moves 1.28 Å", "top, eV": 2.92}, {"from": "A", "to": "C", "in which": "an atom of N moves 0.41 Å", "top, eV": 0.03}, {"from": "C", "to": "A", "in which": "an atom of N moves 0.41 Å", "top, eV": 0.03}]}, "run_times": ["r²SCAN relaxation of the perfect supercell, in our DFT code (128 atoms): 56 s on 16 vCPUs (AMD EPYC).", "r²SCAN single points at the full cutoff, on the fine mesh with a search for lower electronic states, and on the coarse mesh, in our DFT code (128 atoms): 532 s on 16 vCPUs (AMD EPYC).", "single points in PBEsol, RPBE, optB86b-vdW, in our DFT code (128 atoms): 117 s on 8 vCPUs (AMD EPYC).", "relaxations of a reference crystal or molecule in each functional, in our DFT code, 8 runs (1 to 2 atoms): 5 to 23 s each on 8 vCPUs (AMD EPYC).", "a search for forms and paths with the learned potential PET-OMat-S 1.0, which only proposes structures (129 atoms): 3,787 s on 8 vCPUs (AMD EPYC).", "a stretch of the search for the lowest path, which is many r²SCAN relaxations and elastic bands, in our DFT code (129 atoms): 667 s on one H100.", "r²SCAN single points at the full cutoff, on the fine mesh with a search for lower electronic states, and on the coarse mesh, in our DFT code, 4 runs (129 atoms): 36 to 44 s each on one H100.", "single points in PBEsol, RPBE, optB86b-vdW, in our DFT code (129 atoms): 26 s on one H100."]}